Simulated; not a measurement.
{"series": "Pairs of a vacancy of O with a defect on a site of O in θ-Al2O3, at the charge 0", "what_changes": "the partner", "about": "These values are gathered from the members' own records, and the series may have further members that aren't given here. A pair of members is compared in the methods that have both. The methods disagree on it if two put it in opposite orders, each by more than any stated margin, and it's otherwise too close to tell if one is within that margin. Signs are counted likewise. A percentage is null where the mean size is within the margin. Agreement between methods doesn't show that they're right.", "quantities": [{"quantity": "the relaxation volume, in Å³", "methods_and_checks": ["Plane-wave PAW DFT, from supercells' stresses, with each method on its own lattice. Against measurements, and as a share of their mean size, HSE06 missed the volumes of 12 dopants in Si, Ge, GaAs and diamond by 20% on average, the pressure shifts of 16 levels in Si, Ge, GaAs and InP by 19%, and the traceless dipoles of 6 defects in Si and diamond by 26%, with every clear sign right. Most of those levels' shifts are largely the band's own. No other host was checked, and so no oxide or nitride."], "members": [{"member": "F on a site of O", "HSE06": 1.2, "DD-r²SCAN": 1.0, "r²SCAN": 1.1}, {"member": "a vacancy of O", "HSE06": -3.9, "DD-r²SCAN": -3.8, "r²SCAN": -3.9}], "agreement": {"margin": 0.7, "all methods": {"on_each_member's_sign": {"agree": 2, "disagree": 0}, "on_each_pair's_order": {"agree": 1, "disagree": 0}}, "DD-r²SCAN against HSE06": {"on_each_member's_sign": {"agree": 2, "disagree": 0}, "on_each_pair's_order": {"agree": 1, "disagree": 0}, "mean_difference": -0.05, "mean_absolute_difference_as_percent_of_the_mean_size": 5.9, "mean_absolute_difference_in_changes_between_members_as_percent_of_their_mean_size": 5.9}, "r²SCAN against HSE06": {"on_each_member's_sign": {"agree": 2, "disagree": 0}, "on_each_pair's_order": {"agree": 1, "disagree": 0}, "mean_difference": -0.05, "mean_absolute_difference_as_percent_of_the_mean_size": 2.0, "mean_absolute_difference_in_changes_between_members_as_percent_of_their_mean_size": 2.0}}}]}